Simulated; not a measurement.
{"series": "Diffusion of the host's own atoms along interfaces of Rh (fcc)", "what_changes": "the liner or cap", "about": "These values are gathered from the members' own records, and the series may have further members that aren't given here. A pair of members is compared in the methods that have both. The methods disagree on it if two put it in opposite orders, each by more than any stated margin, and it's otherwise too close to tell if one is within that margin. Signs are counted likewise. A percentage is null where the mean size is within the margin. Agreement between methods doesn't show that they're right.", "quantities": [{"quantity": "activation energy in the easiest direction, in eV", "methods_and_checks": [{"for": ["coherent interface of Rh(111) with Ru(0001)", "coincidence interface of Rh(111) with Al-terminated α-Al2O3(0001)", "coincidence interface of Rh(111) with N-terminated TiN(111)", "coincidence interface of Rh(111) with N-terminated WC-type TaN(0001)", "coincidence interface of Rh(111) with N-terminated wurtzite AlN(000-1)", "coincidence interface of Rh(111) with O-terminated α-quartz SiO2(0001)", "coincidence interface of Rh(111) with Si-terminated 3C-SiC(111)", "coincidence interface of Rh(111) with Ta-terminated WC-type TaN(0001)", "coincidence interface of Rh(111) with Ti(0001)", "coincidence interface of Rh(111) with Ti-terminated TiN(111)", "coincidence interface of Rh(111) with TiN(001)", "coincidence interface of Rh(111) with bcc Ta(110)", "coincidence interface of Rh(111) with β-Si3N4(0001)"], "about": "r²SCAN forms and saddles in the DFT code, from a learned potential's search, with the other methods as single points on those structures, scaled to their own lattices. They're at 0 K, with one defect in a small periodic cell. Each activation energy counts from the lowest state in its own cell, so an interface that binds the mover can have a higher one than the crystal and still carry more. H, B, C, N and O were made to travel only as interstitials. Guests weren't tried inside the liner or cap. This sort missed its lab check, of activation energies along wires' interfaces. Differences between liners or caps were off by 0.39 eV, or 128% of their measured size. Real liners and caps are often amorphous, and ours are crystals."}, {"for": ["coincidence interface of Rh(111) with hcp Co(0001)"], "about": "Each activation energy counts from the lowest state in its own cell, so an interface that binds the mover can have a higher one than the crystal and still carry more. H, B, C, N and O were made to travel only as interstitials. Guests weren't tried inside the liner or cap. This sort missed its lab check, of activation energies along wires' interfaces. Differences between liners or caps were off by 0.39 eV, or 128% of their measured size. Real liners and caps are often amorphous, and ours are crystals."}, {"for": ["coincidence interface of Rh(111) with two sheets of graphene"], "about": "r²SCAN+rVV10 forms and saddles in the DFT code, from a learned potential's search, with the other methods as single points on those structures, scaled to their own lattices. They're at 0 K, with one defect in a small periodic cell. Each activation energy counts from the lowest state in its own cell, so an interface that binds the mover can have a higher one than the crystal and still carry more. H, B, C, N and O were made to travel only as interstitials. Guests weren't tried inside the liner or cap. This sort missed its lab check, of activation energies along wires' interfaces. Differences between liners or caps were off by 0.39 eV, or 128% of their measured size. Real liners and caps are often amorphous, and ours are crystals."}], "members": [{"member": "coherent interface of Rh(111) with Ru(0001)", "r²SCAN": 3.64, "PBEsol": 4.0, "RPBE": 3.38}, {"member": "coincidence interface of Rh(111) with Al-terminated α-Al2O3(0001)", "r²SCAN": 2.67, "PBEsol": 2.78, "RPBE": 2.36}, {"member": "coincidence interface of Rh(111) with N-terminated TiN(111)", "r²SCAN": 1.79, "PBEsol": 2.41, "RPBE": 1.53}, {"member": "coincidence interface of Rh(111) with N-terminated WC-type TaN(0001)", "r²SCAN": 1.84, "PBEsol": 2.33, "RPBE": 1.5}, {"member": "coincidence interface of Rh(111) with N-terminated wurtzite AlN(000-1)", "note": "For the Rh vacancy, at the interface: at its highest point in either direction the two sides have sheared by 0.4 Å, which one defect couldn't do to a wide interface, so that barrier may depend on the cell's width. For the Rh interstitial, at the interface: in this narrow cell its displaced atoms can form a row that closes on its own image, which is no lone defect. Such forms were set aside, with the hops whose proposed paths pass them, though one such form lies 0.23 eV lower in r²SCAN, at the relaxations' settings. ", "r²SCAN": 2.07, "PBEsol": 2.36, "RPBE": 1.85}, {"member": "coincidence interface of Rh(111) with O-terminated α-quartz SiO2(0001)", "note": "For the Rh interstitial, at the interface: the host can rebuild around it into a structure that is 0.08 eV lower in r²SCAN, at the relaxations' settings. That was set aside, so its forms here are only metastable, and a route through rebuilt ones might have a lower top.", "r²SCAN": 2.13, "PBEsol": 2.43, "RPBE": 1.74}, {"member": "coincidence interface of Rh(111) with Si-terminated 3C-SiC(111)", "note": "For the Rh interstitial, at the interface: in this narrow cell its displaced atoms can form a row that closes on its own image, which is no lone defect. Such forms were set aside, with the hops whose proposed paths pass them, though one such form lies 0.39 eV lower in r²SCAN, at the relaxations' settings. ", "r²SCAN": 3.06, "PBEsol": 3.35, "RPBE": 2.85}, {"member": "coincidence interface of Rh(111) with Ta-terminated WC-type TaN(0001)", "r²SCAN": 2.7, "PBEsol": 2.99, "RPBE": 2.51}, {"member": "coincidence interface of Rh(111) with Ti(0001)", "note": "For the Rh vacancy, at the interface: at its highest point in either direction the two sides have sheared by 0.6 Å, which one defect couldn't do to a wide interface, so that barrier may depend on the cell's width. For the Rh vacancy, at the interface: the host can rebuild around it into a structure that is 1.28 eV lower in r²SCAN, at the relaxations' settings. That was set aside, so its forms here are only metastable, and a route through rebuilt ones might have a lower top. For the Rh interstitial, at the interface: the host can rebuild around it into a structure that is 2.65 eV lower in r²SCAN, at the relaxations' settings. That was set aside, so its forms here are only metastable, and a route through rebuilt ones might have a lower top. For the Rh interstitial, at the interface: it probably lies lower just beyond the searched zone, so it may not stay at the interface. The activation energy in the easiest direction may be too high, as a route that might be lower wasn't finished.", "r²SCAN": 3.09, "PBEsol": 3.23, "RPBE": 2.88}, {"member": "coincidence interface of Rh(111) with Ti-terminated TiN(111)", "r²SCAN": 3.19, "PBEsol": 3.46, "RPBE": 2.97}, {"member": "coincidence interface of Rh(111) with TiN(001)", "r²SCAN": 2.09, "PBEsol": 2.25, "RPBE": 1.9}, {"member": "coincidence interface of Rh(111) with bcc Ta(110)", "note": "For the Rh vacancy, at the interface: the host can rebuild around it into a structure that is 1.12 eV lower in r²SCAN, at the relaxations' settings. That was set aside, so its forms here are only metastable, and a route through rebuilt ones might have a lower top. For the Rh interstitial, at the interface: the host can rebuild around it into a structure that is 1.05 eV lower in r²SCAN, at the relaxations' settings. That was set aside, so its forms here are only metastable, and a route through rebuilt ones might have a lower top. For the Rh interstitial, at the interface: it probably lies lower just beyond the searched zone, so it may not stay at the interface.", "r²SCAN": 3.09, "PBEsol": 3.49, "RPBE": 2.89}, {"member": "coincidence interface of Rh(111) with hcp Co(0001)"}, {"member": "coincidence interface of Rh(111) with two sheets of graphene", "note": "For the Rh vacancy, at the interface: in RPBE+D4, the program warns that its dispersion energy in the cell without the defect may not compare with other structures'. For the Rh vacancy, at the interface: in RPBE+D4, the program warns that its dispersion energy at its lowest form may not compare with other structures'. For the Rh interstitial, at the interface: in RPBE+D4, the program warns that its dispersion energy in the cell without the defect may not compare with other structures'. For the Rh interstitial, at the interface: in RPBE+D4, the program warns that its dispersion energy at its lowest form may not compare with other structures'. For the Rh interstitial, at the interface: in RPBE+D4, the program warns that its dispersion energy at its highest point along [-101] may not compare with other structures'.", "r²SCAN+rVV10": 2.04, "rev-vdW-DF2": 1.92, "RPBE+D4": 2.61}, {"member": "coincidence interface of Rh(111) with β-Si3N4(0001)", "r²SCAN": 1.96, "PBEsol": 2.08, "RPBE": 1.8}]}, {"quantity": "activation energy in the easiest direction less the perfect crystal's, in eV", "methods_and_checks": [{"for": ["coherent interface of Rh(111) with Ru(0001)", "coincidence interface of Rh(111) with Al-terminated α-Al2O3(0001)", "coincidence interface of Rh(111) with N-terminated TiN(111)", "coincidence interface of Rh(111) with N-terminated WC-type TaN(0001)", "coincidence interface of Rh(111) with N-terminated wurtzite AlN(000-1)", "coincidence interface of Rh(111) with O-terminated α-quartz SiO2(0001)", "coincidence interface of Rh(111) with Si-terminated 3C-SiC(111)", "coincidence interface of Rh(111) with Ta-terminated WC-type TaN(0001)", "coincidence interface of Rh(111) with Ti(0001)", "coincidence interface of Rh(111) with Ti-terminated TiN(111)", "coincidence interface of Rh(111) with TiN(001)", "coincidence interface of Rh(111) with bcc Ta(110)", "coincidence interface of Rh(111) with β-Si3N4(0001)"], "about": "r²SCAN forms and saddles in the DFT code, from a learned potential's search, with the other methods as single points on those structures, scaled to their own lattices. They're at 0 K, with one defect in a small periodic cell. Each activation energy counts from the lowest state in its own cell, so an interface that binds the mover can have a higher one than the crystal and still carry more. H, B, C, N and O were made to travel only as interstitials. Guests weren't tried inside the liner or cap. This sort missed its lab check, of activation energies along wires' interfaces. Differences between liners or caps were off by 0.39 eV, or 128% of their measured size. Real liners and caps are often amorphous, and ours are crystals."}, {"for": ["coincidence interface of Rh(111) with hcp Co(0001)"], "about": "Each activation energy counts from the lowest state in its own cell, so an interface that binds the mover can have a higher one than the crystal and still carry more. H, B, C, N and O were made to travel only as interstitials. Guests weren't tried inside the liner or cap. This sort missed its lab check, of activation energies along wires' interfaces. Differences between liners or caps were off by 0.39 eV, or 128% of their measured size. Real liners and caps are often amorphous, and ours are crystals."}, {"for": ["coincidence interface of Rh(111) with two sheets of graphene"], "about": "r²SCAN+rVV10 forms and saddles in the DFT code, from a learned potential's search, with the other methods as single points on those structures, scaled to their own lattices. They're at 0 K, with one defect in a small periodic cell. Each activation energy counts from the lowest state in its own cell, so an interface that binds the mover can have a higher one than the crystal and still carry more. H, B, C, N and O were made to travel only as interstitials. Guests weren't tried inside the liner or cap. This sort missed its lab check, of activation energies along wires' interfaces. Differences between liners or caps were off by 0.39 eV, or 128% of their measured size. Real liners and caps are often amorphous, and ours are crystals."}], "members": [{"member": "coherent interface of Rh(111) with Ru(0001)", "r²SCAN": -0.07, "PBEsol": -0.08, "RPBE": -0.06}, {"member": "coincidence interface of Rh(111) with Al-terminated α-Al2O3(0001)", "r²SCAN": -1.04, "PBEsol": -1.29, "RPBE": -1.08}, {"member": "coincidence interface of Rh(111) with N-terminated TiN(111)", "r²SCAN": -1.91, "PBEsol": -1.66, "RPBE": -1.91}, {"member": "coincidence interface of Rh(111) with N-terminated WC-type TaN(0001)", "r²SCAN": -1.86, "PBEsol": -1.75, "RPBE": -1.94}, {"member": "coincidence interface of Rh(111) with N-terminated wurtzite AlN(000-1)", "note": "For the Rh vacancy, at the interface: at its highest point in either direction the two sides have sheared by 0.4 Å, which one defect couldn't do to a wide interface, so that barrier may depend on the cell's width. For the Rh interstitial, at the interface: in this narrow cell its displaced atoms can form a row that closes on its own image, which is no lone defect. Such forms were set aside, with the hops whose proposed paths pass them, though one such form lies 0.23 eV lower in r²SCAN, at the relaxations' settings. ", "r²SCAN": -1.63, "PBEsol": -1.72, "RPBE": -1.58}, {"member": "coincidence interface of Rh(111) with O-terminated α-quartz SiO2(0001)", "note": "For the Rh interstitial, at the interface: the host can rebuild around it into a structure that is 0.08 eV lower in r²SCAN, at the relaxations' settings. That was set aside, so its forms here are only metastable, and a route through rebuilt ones might have a lower top.", "r²SCAN": -1.57, "PBEsol": -1.64, "RPBE": -1.7}, {"member": "coincidence interface of Rh(111) with Si-terminated 3C-SiC(111)", "note": "For the Rh interstitial, at the interface: in this narrow cell its displaced atoms can form a row that closes on its own image, which is no lone defect. Such forms were set aside, with the hops whose proposed paths pass them, though one such form lies 0.39 eV lower in r²SCAN, at the relaxations' settings. ", "r²SCAN": -0.64, "PBEsol": -0.72, "RPBE": -0.59}, {"member": "coincidence interface of Rh(111) with Ta-terminated WC-type TaN(0001)", "r²SCAN": -1.01, "PBEsol": -1.09, "RPBE": -0.93}, {"member": "coincidence interface of Rh(111) with Ti(0001)", "note": "For the Rh vacancy, at the interface: at its highest point in either direction the two sides have sheared by 0.6 Å, which one defect couldn't do to a wide interface, so that barrier may depend on the cell's width. For the Rh vacancy, at the interface: the host can rebuild around it into a structure that is 1.28 eV lower in r²SCAN, at the relaxations' settings. That was set aside, so its forms here are only metastable, and a route through rebuilt ones might have a lower top. For the Rh interstitial, at the interface: the host can rebuild around it into a structure that is 2.65 eV lower in r²SCAN, at the relaxations' settings. That was set aside, so its forms here are only metastable, and a route through rebuilt ones might have a lower top. For the Rh interstitial, at the interface: it probably lies lower just beyond the searched zone, so it may not stay at the interface. The activation energy in the easiest direction may be too high, as a route that might be lower wasn't finished.", "r²SCAN": -0.62, "PBEsol": -0.85, "RPBE": -0.56}, {"member": "coincidence interface of Rh(111) with Ti-terminated TiN(111)", "r²SCAN": -0.51, "PBEsol": -0.62, "RPBE": -0.47}, {"member": "coincidence interface of Rh(111) with TiN(001)", "r²SCAN": -1.62, "PBEsol": -1.83, "RPBE": -1.54}, {"member": "coincidence interface of Rh(111) with bcc Ta(110)", "note": "For the Rh vacancy, at the interface: the host can rebuild around it into a structure that is 1.12 eV lower in r²SCAN, at the relaxations' settings. That was set aside, so its forms here are only metastable, and a route through rebuilt ones might have a lower top. For the Rh interstitial, at the interface: the host can rebuild around it into a structure that is 1.05 eV lower in r²SCAN, at the relaxations' settings. That was set aside, so its forms here are only metastable, and a route through rebuilt ones might have a lower top. For the Rh interstitial, at the interface: it probably lies lower just beyond the searched zone, so it may not stay at the interface.", "r²SCAN": -0.61, "PBEsol": -0.58, "RPBE": -0.55}, {"member": "coincidence interface of Rh(111) with hcp Co(0001)"}, {"member": "coincidence interface of Rh(111) with two sheets of graphene", "note": "For the Rh vacancy, at the interface: in RPBE+D4, the program warns that its dispersion energy in the cell without the defect may not compare with other structures'. For the Rh vacancy, at the interface: in RPBE+D4, the program warns that its dispersion energy at its lowest form may not compare with other structures'. For the Rh interstitial, at the interface: in RPBE+D4, the program warns that its dispersion energy in the cell without the defect may not compare with other structures'. For the Rh interstitial, at the interface: in RPBE+D4, the program warns that its dispersion energy at its lowest form may not compare with other structures'. For the Rh interstitial, at the interface: in RPBE+D4, the program warns that its dispersion energy at its highest point along [-101] may not compare with other structures'.", "r²SCAN+rVV10": -1.89, "rev-vdW-DF2": -1.88, "RPBE+D4": -2.07}, {"member": "coincidence interface of Rh(111) with β-Si3N4(0001)", "r²SCAN": -1.74, "PBEsol": -2.0, "RPBE": -1.64}]}]}